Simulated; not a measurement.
{"series": "Ordered monolayers: R–SH → RS* + H*; bare anatase TiO₂(101); 2.58 molecules per nm²", "what_changes": "the tail", "about": "These values are gathered from the members' own records, and the series may have further members that aren't given here. A pair of members is compared in the methods that have both. The methods disagree on it if two put it in opposite orders, each by more than any stated margin, and it's otherwise too close to tell if one is within that margin. Signs are counted likewise. A percentage is null where the mean size is within the margin. Agreement between methods doesn't show that they're right.", "quantities": [{"quantity": "the energy of the equation, per molecule, in eV", "methods_and_checks": ["Plane-wave PAW DFT in VASP 6.6.1, at 0 K with no vibrations. rev-vdW-DF2 relaxed the structures, and r²SCAN+rVV10, optB88-vdW and BEEF-vdW are single points on those. These calculations missed our marks against measured monolayers, as their changes of work function are off by 69 to 87%, mostly too negative, and their energies are unchecked. A second, harder search of 55 random layers found a packing over 0.1 eV lower for 3 of them, by up to 0.3 eV (16%). It moved their changes of work function, which depend strongly on the packing, by about 0.14 eV (12%) on average, and by up to 1.6 eV."], "members": [{"member": "R = ethyl", "note": "Protons moved as it relaxed. In each cell the molecules have given none to the face, where by the equation they give 1. The values are of the relaxed structure.", "rev-vdW-DF2": -0.93, "r²SCAN+rVV10": -1.02, "optB88-vdW": -1.08, "BEEF-vdW": -0.68}, {"member": "R = butyl", "note": "Protons moved as it relaxed. In each cell the molecules have given none to the face, where by the equation they give 1. The values are of the relaxed structure.", "rev-vdW-DF2": -1.1, "r²SCAN+rVV10": -1.19, "optB88-vdW": -1.32, "BEEF-vdW": -0.82}, {"member": "R = 1H,1H,2H,2H-perfluorohexyl", "note": "Protons moved as it relaxed. In each cell the molecules have given none to the face, where by the equation they give 1. The values are of the relaxed structure.", "rev-vdW-DF2": -1.25, "r²SCAN+rVV10": -1.42, "optB88-vdW": -1.61, "BEEF-vdW": -1.05}, {"member": "R = pentafluorophenyl", "rev-vdW-DF2": -1.05, "r²SCAN+rVV10": -1.34, "optB88-vdW": -1.33, "BEEF-vdW": -0.68}, {"member": "R = phenyl", "note": "Protons moved as it relaxed. In each cell the molecules have given none to the face, where by the equation they give 1. The values are of the relaxed structure.", "rev-vdW-DF2": -1.21, "r²SCAN+rVV10": -1.36, "optB88-vdW": -1.44, "BEEF-vdW": -0.79}, {"member": "R = benzyl", "note": "Protons moved as it relaxed. In each cell the molecules have given none to the face, where by the equation they give 1. The values are of the relaxed structure.", "rev-vdW-DF2": -1.18, "r²SCAN+rVV10": -1.3, "optB88-vdW": -1.44, "BEEF-vdW": -0.84}, {"member": "R = octyl", "note": "Protons moved as it relaxed. In each cell the molecules have given none to the face, where by the equation they give 1. The values are of the relaxed structure.", "rev-vdW-DF2": -1.38, "r²SCAN+rVV10": -1.46, "optB88-vdW": -1.72, "BEEF-vdW": -1.08}, {"member": "R = 1H,1H,2H,2H-perfluorodecyl", "note": "Protons moved as it relaxed. In each cell the molecules have given none to the face, where by the equation they give 1. The values are of the relaxed structure.", "rev-vdW-DF2": -1.51, "r²SCAN+rVV10": -1.72, "optB88-vdW": -2.07, "BEEF-vdW": -1.44}, {"member": "R = 11-aminoundecyl", "note": "Protons moved as it relaxed. In each cell the molecules have given none to the face, where by the equation they give 1. The values are of the relaxed structure.", "rev-vdW-DF2": -1.73, "r²SCAN+rVV10": -1.83, "optB88-vdW": -2.2, "BEEF-vdW": -1.33}, {"member": "R = 11-hydroxyundecyl", "note": "Protons moved as it relaxed. In each cell the molecules have given none to the face, where by the equation they give 1. The values are of the relaxed structure.", "rev-vdW-DF2": -1.73, "r²SCAN+rVV10": -1.83, "optB88-vdW": -2.2, "BEEF-vdW": -1.36}, {"member": "R = undec-10-enyl", "note": "Protons moved as it relaxed. In each cell the molecules have given none to the face, where by the equation they give 1. The values are of the relaxed structure.", "rev-vdW-DF2": -1.61, "r²SCAN+rVV10": -1.71, "optB88-vdW": -2.04, "BEEF-vdW": -1.24}, {"member": "R = undecyl", "note": "Protons moved as it relaxed. In each cell the molecules have given none to the face, where by the equation they give 1. The values are of the relaxed structure.", "rev-vdW-DF2": -1.67, "r²SCAN+rVV10": -1.74, "optB88-vdW": -2.11, "BEEF-vdW": -1.34}, {"member": "R = 12,12,12-trifluorododecyl", "note": "Protons moved as it relaxed. In each cell the molecules have given none to the face, where by the equation they give 1. The values are of the relaxed structure.", "rev-vdW-DF2": -1.82, "r²SCAN+rVV10": -1.93, "optB88-vdW": -2.33, "BEEF-vdW": -1.45}, {"member": "R = biphenyl-4-yl", "note": "Protons moved as it relaxed. In each cell the molecules have given none to the face, where by the equation they give 1. The values are of the relaxed structure.", "rev-vdW-DF2": -1.46, "r²SCAN+rVV10": -1.6, "optB88-vdW": -1.81, "BEEF-vdW": -1.02}, {"member": "R = dodecyl", "note": "Protons moved as it relaxed. In each cell the molecules have given none to the face, where by the equation they give 1. The values are of the relaxed structure.", "rev-vdW-DF2": -1.74, "r²SCAN+rVV10": -1.83, "optB88-vdW": -2.22, "BEEF-vdW": -1.35}, {"member": "R = octadecyl", "note": "Protons moved as it relaxed. In each cell the molecules have given none to the face, where by the equation they give 1. The values are of the relaxed structure.", "rev-vdW-DF2": -2.27, "r²SCAN+rVV10": -2.38, "optB88-vdW": -2.98, "BEEF-vdW": -1.76}], "agreement": {"margin": 0.1, "all methods": {"on_each_member's_sign": {"agree": 16, "disagree": 0}, "on_each_pair's_order": {"agree": 88, "disagree": 2, "too_close_to_tell": 30}}, "r²SCAN+rVV10 against rev-vdW-DF2": {"on_each_member's_sign": {"agree": 16, "disagree": 0}, "on_each_pair's_order": {"agree": 96, "disagree": 0, "too_close_to_tell": 24}, "mean_difference": -0.126, "mean_absolute_difference_as_percent_of_the_mean_size": 8.5, "mean_absolute_difference_in_changes_between_members_as_percent_of_their_mean_size": 14.2}, "optB88-vdW against rev-vdW-DF2": {"on_each_member's_sign": {"agree": 16, "disagree": 0}, "on_each_pair's_order": {"agree": 101, "disagree": 0, "too_close_to_tell": 19}, "mean_difference": -0.391, "mean_absolute_difference_as_percent_of_the_mean_size": 26.5, "mean_absolute_difference_in_changes_between_members_as_percent_of_their_mean_size": 41.6}, "BEEF-vdW against rev-vdW-DF2": {"on_each_member's_sign": {"agree": 16, "disagree": 0}, "on_each_pair's_order": {"agree": 92, "disagree": 1, "too_close_to_tell": 27}, "mean_difference": 0.338, "mean_absolute_difference_as_percent_of_the_mean_size": 22.9, "mean_absolute_difference_in_changes_between_members_as_percent_of_their_mean_size": 28.0}}}, {"quantity": "the change of work function, in eV", "methods_and_checks": ["Plane-wave PAW DFT in VASP 6.6.1, at 0 K with no vibrations. rev-vdW-DF2 relaxed the structures, and r²SCAN+rVV10, optB88-vdW and BEEF-vdW are single points on those. These calculations missed our marks against measured monolayers, as their changes of work function are off by 69 to 87%, mostly too negative, and their energies are unchecked. A second, harder search of 55 random layers found a packing over 0.1 eV lower for 3 of them, by up to 0.3 eV (16%). It moved their changes of work function, which depend strongly on the packing, by about 0.14 eV (12%) on average, and by up to 1.6 eV."], "members": [{"member": "R = ethyl", "note": "Protons moved as it relaxed. In each cell the molecules have given none to the face, where by the equation they give 1. The values are of the relaxed structure.", "rev-vdW-DF2": -1.32, "r²SCAN+rVV10": -1.35, "optB88-vdW": -1.33, "BEEF-vdW": -1.3}, {"member": "R = butyl", "note": "Protons moved as it relaxed. In each cell the molecules have given none to the face, where by the equation they give 1. The values are of the relaxed structure.", "rev-vdW-DF2": -1.33, "r²SCAN+rVV10": -1.36, "optB88-vdW": -1.34, "BEEF-vdW": -1.32}, {"member": "R = 1H,1H,2H,2H-perfluorohexyl", "note": "Protons moved as it relaxed. In each cell the molecules have given none to the face, where by the equation they give 1. The values are of the relaxed structure.", "rev-vdW-DF2": -0.59, "r²SCAN+rVV10": -0.6, "optB88-vdW": -0.6, "BEEF-vdW": -0.58}, {"member": "R = pentafluorophenyl", "rev-vdW-DF2": 0.35, "r²SCAN+rVV10": 0.42, "optB88-vdW": 0.35, "BEEF-vdW": 0.42}, {"member": "R = phenyl", "note": "Protons moved as it relaxed. In each cell the molecules have given none to the face, where by the equation they give 1. The values are of the relaxed structure.", "rev-vdW-DF2": -1.09, "r²SCAN+rVV10": -1.1, "optB88-vdW": -1.1, "BEEF-vdW": -1.08}, {"member": "R = benzyl", "note": "Protons moved as it relaxed. In each cell the molecules have given none to the face, where by the equation they give 1. The values are of the relaxed structure.", "rev-vdW-DF2": -1.15, "r²SCAN+rVV10": -1.16, "optB88-vdW": -1.16, "BEEF-vdW": -1.14}, {"member": "R = octyl", "note": "Protons moved as it relaxed. In each cell the molecules have given none to the face, where by the equation they give 1. The values are of the relaxed structure.", "rev-vdW-DF2": -1.29, "r²SCAN+rVV10": -1.32, "optB88-vdW": -1.3, "BEEF-vdW": -1.29}, {"member": "R = 1H,1H,2H,2H-perfluorodecyl", "note": "Protons moved as it relaxed. In each cell the molecules have given none to the face, where by the equation they give 1. The values are of the relaxed structure.", "rev-vdW-DF2": -0.63, "r²SCAN+rVV10": -0.64, "optB88-vdW": -0.64, "BEEF-vdW": -0.63}, {"member": "R = 11-aminoundecyl", "note": "Protons moved as it relaxed. In each cell the molecules have given none to the face, where by the equation they give 1. The values are of the relaxed structure.", "rev-vdW-DF2": -1.07, "r²SCAN+rVV10": -1.1, "optB88-vdW": -1.07, "BEEF-vdW": -1.07}, {"member": "R = 11-hydroxyundecyl", "note": "Protons moved as it relaxed. In each cell the molecules have given none to the face, where by the equation they give 1. The values are of the relaxed structure.", "rev-vdW-DF2": -1.65, "r²SCAN+rVV10": -1.67, "optB88-vdW": -1.66, "BEEF-vdW": -1.64}, {"member": "R = undec-10-enyl", "note": "Protons moved as it relaxed. In each cell the molecules have given none to the face, where by the equation they give 1. The values are of the relaxed structure.", "rev-vdW-DF2": -1.15, "r²SCAN+rVV10": -1.16, "optB88-vdW": -1.16, "BEEF-vdW": -1.14}, {"member": "R = undecyl", "note": "Protons moved as it relaxed. In each cell the molecules have given none to the face, where by the equation they give 1. The values are of the relaxed structure.", "rev-vdW-DF2": -1.32, "r²SCAN+rVV10": -1.34, "optB88-vdW": -1.32, "BEEF-vdW": -1.31}, {"member": "R = 12,12,12-trifluorododecyl", "note": "Protons moved as it relaxed. In each cell the molecules have given none to the face, where by the equation they give 1. The values are of the relaxed structure.", "rev-vdW-DF2": -0.65, "r²SCAN+rVV10": -0.66, "optB88-vdW": -0.65, "BEEF-vdW": -0.64}, {"member": "R = biphenyl-4-yl", "note": "Protons moved as it relaxed. In each cell the molecules have given none to the face, where by the equation they give 1. The values are of the relaxed structure.", "rev-vdW-DF2": -1.11, "r²SCAN+rVV10": -1.14, "optB88-vdW": -1.13, "BEEF-vdW": -1.1}, {"member": "R = dodecyl", "note": "Protons moved as it relaxed. In each cell the molecules have given none to the face, where by the equation they give 1. The values are of the relaxed structure.", "rev-vdW-DF2": -1.25, "r²SCAN+rVV10": -1.27, "optB88-vdW": -1.25, "BEEF-vdW": -1.24}, {"member": "R = octadecyl", "note": "Protons moved as it relaxed. In each cell the molecules have given none to the face, where by the equation they give 1. The values are of the relaxed structure.", "rev-vdW-DF2": -1.3, "r²SCAN+rVV10": -1.32, "optB88-vdW": -1.31, "BEEF-vdW": -1.3}], "agreement": {"margin": 0.3, "all methods": {"on_each_member's_sign": {"agree": 16, "disagree": 0}, "on_each_pair's_order": {"agree": 62, "disagree": 0, "too_close_to_tell": 58}}, "r²SCAN+rVV10 against rev-vdW-DF2": {"on_each_member's_sign": {"agree": 16, "disagree": 0}, "on_each_pair's_order": {"agree": 62, "disagree": 0, "too_close_to_tell": 58}, "mean_difference": -0.0138, "mean_absolute_difference_as_percent_of_the_mean_size": 2.1, "mean_absolute_difference_in_changes_between_members_as_percent_of_their_mean_size": 4.2}, "optB88-vdW against rev-vdW-DF2": {"on_each_member's_sign": {"agree": 16, "disagree": 0}, "on_each_pair's_order": {"agree": 62, "disagree": 0, "too_close_to_tell": 58}, "mean_difference": -0.0075, "mean_absolute_difference_as_percent_of_the_mean_size": 0.7, "mean_absolute_difference_in_changes_between_members_as_percent_of_their_mean_size": 1.2}, "BEEF-vdW against rev-vdW-DF2": {"on_each_member's_sign": {"agree": 16, "disagree": 0}, "on_each_pair's_order": {"agree": 62, "disagree": 0, "too_close_to_tell": 58}, "mean_difference": 0.0119, "mean_absolute_difference_as_percent_of_the_mean_size": 1.1, "mean_absolute_difference_in_changes_between_members_as_percent_of_their_mean_size": 2.7}}}]}